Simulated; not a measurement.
{"formula": "RbSr2SbO5", "space_group": "Immm", "property": "orbital make-up of the electronic states", "method": {"name": "r²SCAN, with Löwdin's projections of the states", "program": "our DFT code", "known_error": "In our tests on 61 crystals, our DFT code and VASP agreed within 0.05 eV on a centre and 1 point on a share nine times in ten, but another choice of orbitals often changes a share by 10 to 60% of itself, and typically moves a centre by 0.1 eV, or by 0.3 for an early metal's d and 0.7 for a metal's p."}, "notes": ["Our DFT code projects the states on free atoms' orbitals, made orthogonal by Löwdin's method, and our own script averages over energy, so counts and shares are approximate.", "A shell's centre is the mean energy of the middle 80% of its filled states, over all its element's atoms, and its marks are the means around their 10% and 90% points. Its count includes its share of the bonds, so a formally empty shell has one too.", "What a shell has below the lowest energy that is counted, as in the 2s bands of N, O and F, is left out, so its count can be short.", "Energies are from the valence-band top, and states are counted down to −12 eV, or −17 for Rb 4p and Sb 5s. A shell may have gaps between its marks, so its centre is a mean and needn't be a level. Weight in a distant band can pull a mark far out, and the centre too.", "The shares of the highest filled and the lowest empty state are means over any states that are degenerate with them. Those within 0.3 eV can differ, since a flatter band nearby can outweigh that state.", "The empty d shell of Sr is projected on for the shares, and not for the counts.", "The d shell of Sr is wide enough to take in part of the neighbours' states, so its weight in the filled states can be too high.", "These states are calculated without spin–orbit coupling, which would split Rb 4p and Sb 5p.", "The remaining notes are on the crystal's structure and ground state.", "The gap in r²SCAN is typically 20 to 30% too narrow, by our tests."], "caution": "Some of these results are doubtful; see the notes after them.", "values": {"filled_shells": {"Rb 4p": {"electrons_per_atom": 6.0, "centre_eV": -9.44, "lower_mark_eV": -9.6, "upper_mark_eV": -9.3}, "Sb 5s": {"electrons_per_atom": 0.7, "centre_eV": -7.53, "lower_mark_eV": -9.4, "upper_mark_eV": -5.1}, "Sb 5p": {"electrons_per_atom": 1.1, "centre_eV": -4.02, "lower_mark_eV": -6.5, "upper_mark_eV": -2.8}, "O 2p": {"electrons_per_atom": 5.2, "centre_eV": -1.62, "lower_mark_eV": -4.3, "upper_mark_eV": -0.4}}, "shares_within_0.3_eV_of_the_valence_band_top_percent": {"O 2p": 96, "Sr 4d": 2, "the rest": 2}, "shares_within_0.3_eV_of_the_conduction_band_bottom_percent": {"O 2p": 20, "Sb 5s": 19, "Sr 4d": 3, "the rest": 57}, "shares_of_the_highest_filled_state_percent": {"O 2p": 99, "the rest": 1}, "shares_of_the_lowest_empty_state_percent": {"O 2p": 17, "Sb 5s": 17, "Sr 4d": 3, "the rest": 63}}, "structure": {"cell": {"a": 4.056, "b": 6.274, "c": 11.362}, "sites": [["Rb", "2a", 0, 0, 0], ["Sr", "4j", 0.5, 0, 0.2752], ["Sb", "2c", 0.5, 0.5, 0], ["O", "2d", 0.5, 0, 0.5], ["O", "8l", 0, 0.214, 0.3703]], "relaxed_in": "r²SCAN", "starting_structure": "a guess, made by putting other elements into another crystal's structure, and relaxing or resizing it with learned potentials"}, "ground_state": {"method": "r²SCAN", "program": "our DFT code", "energy_above_hull_meV_per_atom": 0, "magnetic_order": "none"}, "notes_on_the_results": {"notes": ["The highest energy at which Rb 4p holds most of the states is −9.15 eV, and the next band begins 0.70 eV above that.", "The rest of the states lies in shells that aren't named, such as most elements' outer s, or in no orbital, as between the atoms. At the conduction-band bottom it is so large that the named shells are a poor description. Most metals' empty p shells aren't projected on, so their neighbours' counts and shares take in part of that weight."]}, "run_times": {"this_property": ["Our DFT code, r²SCAN single point with density of states, 2 runs (9 atoms, 7×7×7 k-mesh, 15×15×15 k-mesh for the density of states): 23 s each on 16 vCPUs (Intel Xeon).", "Of these, the runs added for the analysis of the shells (methods run: r²SCAN) used 6.1 vCPU-minutes.", "Of these, the runs added for the analysis of the band edges (methods run: r²SCAN) used 6.1 vCPU-minutes.", "A calculation may also rest on runs that weren't added for it."]}}